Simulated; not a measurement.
{"material": "C2/m NbSb₂(001) on P4mm PbTiO₃(100)", "family": "metals on semiconductors and insulators", "design": {"substrate": "PbTiO3", "film": "NbSb2", "fit": 1}, "method": "One abrupt interface between two stoichiometric slabs in vacuum, at 0 K, with the film strained to the substrate. Indices are on the axes of each space group's standard setting. Each crystal was relaxed beforehand in r²SCAN+rVV10 in VASP. The learned potential PET-MAD ranked its faces and endings, and with D3 chose the arrangement, and but for magnetic metals and some other magnets set the film's thinning and inner displacements and each slab's far face, which DFT holds as they are. r²SCAN+rVV10 in our DFT code (PAW, 480 eV, dipole correction) relaxed up to 6 Å on each side of the interface, and the same atoms of each slab alone, for up to three pairs of endings. The values are those of the pair with the highest work of separation less the cost of its two cuts, which is the potential's less what the bare slabs gain in DFT. Band edges are those of the unstrained bulk crystals in HSE06, plus any spin–orbit shift from r²SCAN in VASP, lined up by the atoms' potentials in each slab's middle, and followed to the interface along any field there.", "check_against_measurements": {"summary": "The barriers were compared with published measurements on 249 pairs, whatever face was measured and with a pair's two barriers related by its measured gap, and were 0.45 eV off for electrons and 0.53 for holes (root mean square), with the largest misses on wide gaps. Their differences between two substrates under one metal beat predicting none, though for electrons only narrowly without the gaps of over 5 eV, but those between two metals on one substrate didn't: they were 0.44 eV off against 0.38, though 70% of those measured at 0.2 eV or more had the right sign. The works were compared with those of 62 pairs, mostly from liquid drops on ceramics or glass and then raised by 28% (the median by which the solid metals' calculated surface energies exceed their liquids' measured surface tensions), and were 0.76 J/m² too high on average, most of all on nitrides, SiC and diamond, and their differences were worse than predicting none (1.04 against 0.54 J/m²). The dipole is unchecked. Where two metals' barriers were calculated to differ by 0.65 eV or more, the measured difference was typically a third of that, so a ranking of metals is the calculation's, and may not hold in real contacts. The 25 electron barriers that were calculated at 0.6 eV or less, with 1.5 eV or more for holes, were 0.5 eV too low on average. About a fifth of the library was added after this comparison: most of its magnets, ordered alloys and semimetals, every crystal of over 24 atoms, and those with Pr, Nd or a noble gas. Eleven electron barriers with those metals, seven of them Cr's, were then 0.77 eV off, or 0.43 without Cr on BN, which was 2.2 eV too low. Three more were stopped unfinished.", "properties": {"electron barrier": {"bar": "missed, with an error in a change of substrate of 0.63 eV, against a bar of 0.40 and 1.31 for predicting no change", "least_change_taken_as_resolved": "0.65 eV"}, "hole barrier": {"bar": "missed, with an error in a change of substrate of 0.80 eV, against a bar of 0.40 and 1.71 for predicting no change", "least_change_taken_as_resolved": "0.8 eV"}}, "failed": {"a barrier's change between two metals on one substrate": "an error of 0.44 eV, against a bar of 0.40 and 0.38 for predicting no change", "work of separation": "an error in a change of 1.04 J/m², against a bar of 0.45 and 0.54 for predicting no change"}}, "known_limit": "Against measurements of liquid metals on crystals with a gap, this method's works of separation did worse than predicting no change. They are those of ideal, clean faces, and can be many times the measured ones, above all on diamond, SiC and nitrides.", "warnings": ["Nothing tests how far the two crystals would react in time, or whether this interface could be grown. Other faces, endings or oxygen contents can give very different values."], "caution": "Some of these results are doubtful; see the notes after them.", "substrate": {"formula": "PbTiO3", "space_group": "P4mm", "lattice_lengths_A": [3.895, 3.895, 4.133], "face": "(100)", "cells_in_the_ending": 1, "outer_planes_before_relaxing": "TiO₂, PbO at 1.9 Å", "on_the_relaxed_bare_face": "each element's outermost atom lies at a depth of 0.0 Å for O, 0.2 Å for Ti and 1.8 Å for Pb", "hse06_gap_eV": 2.86, "r2scan_rvv10_gap_without_spin_orbit_coupling_eV": 2.0, "spin_orbit_coupling_included": true, "bare_ionisation_energy_eV": 6.13, "bare_electron_affinity_eV": 3.27}, "film": {"formula": "NbSb2", "space_group": "C2/m", "lattice_lengths_A": [10.262, 3.658, 8.371], "face": "(001)", "cells_in_the_ending": 1, "outer_planes_before_relaxing": "Nb, Sb at 0.6 Å, Sb at 2.2 Å, Nb at 2.8 Å", "on_the_relaxed_bare_face": "each element's outermost atom lies at a depth of 0.0 Å for Sb and 0.1 Å for Nb", "note": "The lattice lengths are the unstrained crystal's, and the bare levels the strained film's.", "bare_work_function_eV": 3.79}, "fit": "5 cells of NbSb₂(001) on 6 of PbTiO₃(100), with [1-10] along [011], in 96.6 Å² and 210 atoms; the film is strained by +4.4% and −1.4% in the plane and −0.9% along its normal", "values": {"electron_barrier_eV": 0.28, "hole_barrier_eV": 2.57, "work_of_separation_J_per_m2": 1.8, "shortest_distance_across_A": 2.06, "interface_dipole_eV": 0.24}, "standard_errors": {"electron_barrier_eV": 0.2, "hole_barrier_eV": 0.2, "interface_dipole_eV": 0.2}, "definitions": {"electron_barrier_eV": "The substrate's conduction edge less the Fermi level.", "hole_barrier_eV": "The Fermi level less the substrate's valence edge.", "work_of_separation_J_per_m2": "The energy to part the interface into two relaxed slabs, with the film still strained.", "shortest_distance_across_A": "The shortest distance between an atom of the substrate and one of the film.", "interface_dipole_eV": "How far joining raises the film's levels against the substrate's, from where a common vacuum level puts them.", "standard_errors": "Rough allowances for tied endings, a field in a slab, charge in r²SCAN's bands or a semimetal's gap on the k-mesh. They aren't statistical, and leave out the method's own error."}, "search": ["the learned potential PET-MAD, with D3's dispersion, relaxed 96 placings of 6 pairs of endings, and has a work of separation of 2.01 J/m² for this one", "PbTiO₃ ends, before relaxing and in one cell of its face, in TiO₂, PbO at 1.9 Å", "NbSb₂ ends, before relaxing and in one cell of its face, in Nb, Sb at 0.6 Å, Sb at 2.2 Å, Nb at 2.8 Å"], "other_endings": ["in the same DFT with PbTiO₃ ending in PbO, TiO₂ at 1.9 Å, which ranks 0.78 J/m² behind: electron barrier 0.35 eV, hole barrier 2.51 eV, dipole +1.13 eV and work of separation 1.02 J/m², with a bare ionisation energy of 5.17 eV for PbTiO₃ and Nb–O nearest across (its joined cell's furthest atom, of Pb, moved 0.72 Å; less sure, for charge in r²SCAN's own bands and the start of a reaction or of mixing)", "in the same DFT with NbSb₂ ending in Sb, Nb at 2.0 Å, Sb at 2.6 Å, which ranks 1.24 J/m² behind: electron barrier 1.05 eV, hole barrier 1.80 eV, dipole +0.33 eV and work of separation 0.50 J/m², with a bare work function of 4.66 eV for NbSb₂ and Sb–O nearest across (its joined cell's furthest atom, of Sb, moved 1.39 Å; less sure, for a rearranged joined cell and a rearranged bare slab)"], "bonding": "shortest distance across 2.06 Å (Nb–O, the film's atom first); contacts within 1.17 times their covalent radii and 0.7 Å of both atoms' shortest: Nb–O 11.4 per nm² at 2.06–2.31 Å, Nb–Ti 3.1 per nm² at 2.66–2.73 Å, Sb–Ti 4.1 per nm² at 2.81–3.12 Å", "structure": {"cell_A": [[3.895, 4.133, 0.0], [-11.686, 12.399, 0.0], [0.0, 0.0, 46.08]], "symbols": "Pb O Ti O O Pb O Ti O O Pb O Ti O O Pb O Ti O O Pb O Ti O O Pb O Ti O O Pb O Ti O O Pb O Ti O O Pb O Ti O O Pb O Ti O O Pb O Ti O O Pb O Ti O O Pb O Ti O O Pb O Ti O O Pb O Ti O O Pb O Ti O O Pb O Ti O O Pb O Ti O O Pb O Ti O O Pb O Ti O O Pb O Ti O O Pb O Ti O O Pb O Ti O O Pb O Ti O O Pb O Ti O O Pb O Ti O O Pb O Ti O O Pb O Ti O O Pb O Ti O O Pb O Ti O O Sb Sb Nb Sb Sb Nb Sb Sb Nb Sb Sb Nb Sb Sb Nb Sb Sb Nb Sb Sb Nb Sb Sb Nb Sb Sb Nb Sb Sb Nb Sb Sb Nb Sb Sb Nb Sb Sb Nb Sb Sb Nb Sb Sb Nb Sb Sb Nb Sb Sb Nb Sb Sb Nb Sb Sb Nb Sb Sb Nb", "substrate_atoms": 150, "positions_from_the_learned_potential_A": [[-3.89, 12.23, 7.0], [-5.85, 10.85, 6.99], [-5.84, 10.48, 8.84], [-5.85, 8.7, 8.85], [-7.79, 10.84, 8.87], [-3.89, 12.38, 10.87], [-5.85, 10.82, 10.85], [-5.84, 10.5, 12.78], [-5.84, 8.71, 12.78], [-7.79, 10.81, 12.78], [-7.79, 8.28, 14.73], [-5.84, 10.81, 14.73], [-5.84, 10.5, 16.67], [-5.84, 8.71, 16.67], [-7.79, 10.81, 16.67], [-7.79, 8.28, 18.62], [-5.84, 10.81, 18.62], [-5.81, 10.55, 20.54], [-5.84, 8.75, 20.55], [-7.84, 10.79, 20.55], [-7.63, 8.49, 22.37], [-6.05, 10.77, 22.46], [-5.69, 10.85, 24.34], [-5.96, 8.89, 24.64], [-7.93, 11.17, 24.55], [-7.78, 12.23, 7.0], [-9.74, 10.85, 6.99], [-9.73, 10.48, 8.84], [-5.85, 12.84, 8.85], [-7.79, 14.98, 8.87], [-7.78, 12.38, 10.87], [-9.74, 10.82, 10.85], [-9.74, 10.5, 12.78], [-5.84, 12.84, 12.78], [-7.79, 14.94, 12.78], [-7.79, 12.41, 14.73], [-9.74, 10.81, 14.73], [-9.74, 10.5, 16.67], [-5.84, 12.84, 16.67], [-7.79, 14.94, 16.67], [-7.79, 12.41, 18.62], [-9.74, 10.81, 18.62], [-9.73, 10.46, 20.5], [-5.85, 12.8, 20.52], [-7.8, 14.89, 20.5], [-7.76, 12.49, 22.46], [-9.89, 10.54, 22.54], [-9.77, 10.66, 24.39], [-5.89, 12.75, 24.56], [-7.82, 14.41, 25.06], [0.01, 8.09, 7.0], [-1.95, 6.71, 6.99], [-1.94, 6.35, 8.84], [-1.95, 4.57, 8.85], [-3.9, 6.71, 8.87], [0.01, 8.25, 10.87], [-1.95, 6.69, 10.85], [-1.95, 6.36, 12.78], [-1.95, 4.58, 12.78], [-3.9, 6.68, 12.78], [-3.9, 4.15, 14.73], [-1.95, 6.68, 14.73], [-1.95, 6.36, 16.67], [-1.95, 4.58, 16.67], [-3.9, 6.68, 16.67], [-3.9, 4.15, 18.62], [-1.95, 6.68, 18.62], [-1.93, 6.41, 20.59], [-1.9, 4.63, 20.65], [-3.83, 6.76, 20.59], [-3.91, 4.2, 22.74], [-1.9, 6.74, 22.7], [-1.96, 6.56, 24.69], [-2.5, 4.85, 25.22], [-3.84, 7.05, 24.7], [-3.89, 8.09, 7.0], [-5.85, 6.71, 6.99], [-5.84, 6.35, 8.84], [-1.95, 8.7, 8.85], [-3.9, 10.84, 8.87], [-3.89, 8.25, 10.87], [-5.85, 6.69, 10.85], [-5.84, 6.36, 12.78], [-1.95, 8.71, 12.78], [-3.9, 10.81, 12.78], [-3.9, 8.28, 14.73], [-5.84, 6.68, 14.73], [-5.84, 6.36, 16.67], [-1.95, 8.71, 16.67], [-3.9, 10.81, 16.67], [-3.9, 8.28, 18.62], [-5.84, 6.68, 18.62], [-5.78, 6.43, 20.6], [-1.88, 8.78, 20.68], [-3.87, 10.83, 20.65], [-3.78, 8.41, 22.52], [-5.68, 6.89, 22.51], [-5.87, 6.8, 24.49], [-1.51, 9.07, 24.66], [-3.88, 10.83, 24.14], [-7.78, 16.36, 7.0], [1.95, 2.58, 6.99], [1.95, 2.21, 8.84], [-9.74, 12.84, 8.85], [-0.0, 2.58, 8.87], [-7.78, 16.52, 10.87], [1.94, 2.56, 10.85], [1.95, 2.23, 12.78], [-9.74, 12.84, 12.78], [0.0, 2.54, 12.78], [-0.0, 0.02, 14.73], [1.95, 2.54, 14.73], [1.95, 2.23, 16.67], [-9.74, 12.84, 16.67], [0.0, 2.54, 16.67], [-0.0, 0.02, 18.62], [1.95, 2.54, 18.62], [1.94, 2.19, 20.54], [-9.79, 12.79, 20.58], [-0.02, 2.53, 20.64], [3.87, 4.14, 22.32], [2.06, 2.47, 22.46], [1.79, 2.03, 24.35], [-10.06, 12.58, 24.17], [-0.04, 2.39, 24.32], [0.01, 3.96, 7.0], [-1.95, 2.58, 6.99], [-1.94, 2.21, 8.84], [1.94, 4.57, 8.85], [-0.0, 6.71, 8.87], [0.01, 4.12, 10.87], [-1.95, 2.56, 10.85], [-1.95, 2.23, 12.78], [1.95, 4.58, 12.78], [-0.0, 6.68, 12.78], [-0.0, 4.15, 14.73], [-1.95, 2.54, 14.73], [-1.95, 2.23, 16.67], [1.95, 4.58, 16.67], [-0.0, 6.68, 16.67], [-0.0, 4.15, 18.62], [-1.95, 2.54, 18.62], [-2.02, 2.23, 20.55], [1.88, 4.58, 20.57], [-0.01, 6.71, 20.59], [-0.11, 4.05, 22.44], [-2.0, 2.55, 22.52], [2.07, 5.91, 24.32], [2.26, 4.1, 24.6], [0.14, 6.51, 24.64], [0.76, 4.46, 39.09], [-0.46, 1.83, 38.44], [-0.33, 3.92, 36.45], [0.91, 6.61, 35.9], [-0.13, 1.98, 34.28], [1.11, 4.66, 33.71], [1.17, 6.71, 31.73], [-0.29, 4.0, 31.25], [1.36, 2.76, 29.22], [2.58, 5.52, 28.5], [-0.01, 4.11, 27.1], [1.04, 7.15, 26.43], [-9.37, 13.55, 39.09], [-6.69, 15.06, 38.44], [-10.46, 13.01, 36.45], [2.47, 3.31, 35.9], [-10.26, 11.07, 34.28], [-9.02, 13.75, 33.71], [2.73, 3.4, 31.73], [-10.42, 13.1, 31.25], [-8.76, 11.86, 29.26], [-7.56, 14.46, 28.71], [-10.18, 13.13, 27.1], [2.78, 3.3, 26.52], [-7.81, 10.24, 39.09], [-5.13, 11.75, 38.44], [-8.9, 9.71, 36.45], [-7.66, 12.4, 35.9], [-4.8, 11.9, 34.28], [-7.46, 10.45, 33.71], [-7.4, 12.5, 31.73], [-8.86, 9.79, 31.25], [-7.27, 8.5, 29.25], [-6.03, 11.28, 28.63], [-8.63, 9.92, 27.19], [-7.34, 12.49, 26.21], [-6.25, 6.94, 39.09], [-3.57, 8.45, 38.44], [-3.45, 10.53, 36.45], [-6.1, 9.09, 35.9], [-3.24, 8.59, 34.28], [-5.9, 7.14, 33.71], [-5.84, 9.19, 31.73], [-3.41, 10.62, 31.25], [-1.78, 9.38, 29.25], [-4.46, 7.84, 28.68], [-3.24, 10.63, 27.12], [-5.92, 9.18, 26.67], [-0.8, 7.76, 39.09], [-2.02, 5.14, 38.44], [-1.89, 7.23, 36.45], [-4.54, 5.79, 35.9], [-1.69, 5.28, 34.28], [-0.45, 7.97, 33.71], [-4.28, 5.88, 31.73], [-1.85, 7.31, 31.25], [-0.17, 6.03, 29.27], [-2.91, 4.63, 28.8], [-1.67, 7.35, 27.34], [-4.22, 5.69, 26.33]], "relaxed_positions_A": [[-3.89, 12.23, 7.0], [-5.85, 10.85, 6.99], [-5.84, 10.48, 8.84], [-5.85, 8.7, 8.85], [-7.79, 10.84, 8.87], [-3.89, 12.38, 10.87], [-5.85, 10.82, 10.85], [-5.84, 10.5, 12.78], [-5.84, 8.71, 12.78], [-7.79, 10.81, 12.78], [-7.79, 8.28, 14.73], [-5.84, 10.81, 14.73], [-5.84, 10.5, 16.67], [-5.84, 8.71, 16.67], [-7.79, 10.81, 16.67], [-7.79, 8.28, 18.62], [-5.84, 10.81, 18.62], [-5.8, 10.54, 20.56], [-5.83, 8.74, 20.55], [-7.84, 10.77, 20.55], [-7.65, 8.5, 22.42], [-6.04, 10.75, 22.47], [-5.68, 10.85, 24.39], [-5.98, 8.86, 24.62], [-7.95, 11.18, 24.53], [-7.78, 12.23, 7.0], [-9.74, 10.85, 6.99], [-9.73, 10.48, 8.84], [-5.85, 12.84, 8.85], [-7.79, 14.98, 8.87], [-7.78, 12.38, 10.87], [-9.74, 10.82, 10.85], [-9.74, 10.5, 12.78], [-5.84, 12.84, 12.78], [-7.79, 14.94, 12.78], [-7.79, 12.41, 14.73], [-9.74, 10.81, 14.73], [-9.74, 10.5, 16.67], [-5.84, 12.84, 16.67], [-7.79, 14.94, 16.67], [-7.79, 12.41, 18.62], [-9.74, 10.81, 18.62], [-9.72, 10.46, 20.52], [-5.86, 12.8, 20.51], [-7.81, 14.89, 20.49], [-7.73, 12.51, 22.47], [-9.89, 10.5, 22.55], [-9.78, 10.72, 24.41], [-5.92, 12.73, 24.6], [-7.84, 14.41, 25.1], [0.01, 8.09, 7.0], [-1.95, 6.71, 6.99], [-1.94, 6.35, 8.84], [-1.95, 4.57, 8.85], [-3.9, 6.71, 8.87], [0.01, 8.25, 10.87], [-1.95, 6.69, 10.85], [-1.95, 6.36, 12.78], [-1.95, 4.58, 12.78], [-3.9, 6.68, 12.78], [-3.9, 4.15, 14.73], [-1.95, 6.68, 14.73], [-1.95, 6.36, 16.67], [-1.95, 4.58, 16.67], [-3.9, 6.68, 16.67], [-3.9, 4.15, 18.62], [-1.95, 6.68, 18.62], [-1.94, 6.39, 20.59], [-1.9, 4.62, 20.63], [-3.83, 6.74, 20.59], [-3.92, 4.15, 22.7], [-1.89, 6.69, 22.7], [-1.94, 6.46, 24.67], [-2.55, 4.81, 25.26], [-3.78, 7.06, 24.68], [-3.89, 8.09, 7.0], [-5.85, 6.71, 6.99], [-5.84, 6.35, 8.84], [-1.95, 8.7, 8.85], [-3.9, 10.84, 8.87], [-3.89, 8.25, 10.87], [-5.85, 6.69, 10.85], [-5.84, 6.36, 12.78], [-1.95, 8.71, 12.78], [-3.9, 10.81, 12.78], [-3.9, 8.28, 14.73], [-5.84, 6.68, 14.73], [-5.84, 6.36, 16.67], [-1.95, 8.71, 16.67], [-3.9, 10.81, 16.67], [-3.9, 8.28, 18.62], [-5.84, 6.68, 18.62], [-5.78, 6.43, 20.6], [-1.89, 8.78, 20.7], [-3.88, 10.83, 20.66], [-3.77, 8.43, 22.55], [-5.67, 6.89, 22.51], [-5.86, 6.83, 24.46], [-1.48, 9.12, 24.73], [-3.86, 10.8, 24.12], [-7.78, 16.36, 7.0], [1.95, 2.58, 6.99], [1.95, 2.21, 8.84], [-9.74, 12.84, 8.85], [-0.0, 2.58, 8.87], [-7.78, 16.52, 10.87], [1.94, 2.56, 10.85], [1.95, 2.23, 12.78], [-9.74, 12.84, 12.78], [0.0, 2.54, 12.78], [0.0, 0.02, 14.73], [1.95, 2.54, 14.73], [1.95, 2.23, 16.67], [-9.74, 12.84, 16.67], [0.0, 2.54, 16.67], [0.0, 0.02, 18.62], [1.95, 2.54, 18.62], [1.96, 2.18, 20.55], [-9.77, 12.78, 20.58], [-0.01, 2.52, 20.64], [3.87, 4.17, 22.34], [2.06, 2.45, 22.47], [1.8, 2.06, 24.4], [-10.11, 12.55, 24.15], [-0.05, 2.38, 24.3], [0.01, 3.96, 7.0], [-1.95, 2.58, 6.99], [-1.94, 2.21, 8.84], [1.94, 4.57, 8.85], [-0.0, 6.71, 8.87], [0.01, 4.12, 10.87], [-1.95, 2.56, 10.85], [-1.95, 2.23, 12.78], [1.95, 4.58, 12.78], [0.0, 6.68, 12.78], [0.0, 4.15, 14.73], [-1.95, 2.54, 14.73], [-1.95, 2.23, 16.67], [1.95, 4.58, 16.67], [0.0, 6.68, 16.67], [0.0, 4.15, 18.62], [-1.95, 2.54, 18.62], [-2.02, 2.24, 20.55], [1.87, 4.59, 20.58], [-0.01, 6.73, 20.58], [-0.06, 4.03, 22.45], [-2.02, 2.58, 22.51], [2.06, 5.9, 24.31], [2.27, 4.09, 24.55], [0.13, 6.46, 24.63], [0.78, 4.49, 39.11], [-0.44, 1.87, 38.46], [-0.31, 3.96, 36.47], [0.93, 6.65, 35.93], [-0.11, 2.02, 34.3], [1.13, 4.7, 33.73], [1.19, 6.75, 31.75], [-0.27, 4.04, 31.27], [1.35, 2.8, 29.24], [2.54, 5.49, 28.61], [-0.08, 4.07, 27.12], [1.03, 7.02, 26.49], [-9.35, 13.59, 39.11], [-6.67, 15.1, 38.46], [-10.44, 13.05, 36.47], [2.49, 3.35, 35.93], [-10.24, 11.11, 34.3], [-9.0, 13.79, 33.73], [2.75, 3.44, 31.75], [-10.4, 13.14, 31.27], [-8.74, 11.91, 29.28], [-7.54, 14.51, 28.71], [-10.19, 13.18, 27.12], [2.74, 3.41, 26.54], [-7.79, 10.28, 39.11], [-5.11, 11.79, 38.46], [-8.88, 9.75, 36.47], [-7.64, 12.44, 35.93], [-4.78, 11.94, 34.3], [-7.44, 10.49, 33.73], [-7.38, 12.54, 31.75], [-8.84, 9.83, 31.27], [-7.24, 8.53, 29.28], [-6.03, 11.27, 28.66], [-8.64, 9.92, 27.2], [-7.38, 12.51, 26.24], [-6.23, 6.97, 39.11], [-3.55, 8.48, 38.46], [-3.43, 10.57, 36.47], [-6.08, 9.13, 35.93], [-3.22, 8.63, 34.3], [-5.88, 7.18, 33.73], [-5.82, 9.23, 31.75], [-3.39, 10.66, 31.27], [-1.76, 9.4, 29.26], [-4.46, 7.87, 28.66], [-3.26, 10.68, 27.14], [-5.93, 9.22, 26.64], [-0.78, 7.8, 39.11], [-2.0, 5.18, 38.46], [-1.87, 7.27, 36.47], [-4.52, 5.83, 35.93], [-1.67, 5.32, 34.3], [-0.43, 8.01, 33.73], [-4.26, 5.92, 31.75], [-1.83, 7.35, 31.27], [-0.2, 6.07, 29.3], [-2.86, 4.64, 28.8], [-1.67, 7.37, 27.31], [-4.2, 5.73, 26.33]], "largest_force_eV_per_A": 0.07}, "notes_on_the_results": {"warnings": ["The Fermi level has reached r²SCAN's own conduction band, whose carriers hold it back, so the barriers are less sure. The edges are read just behind the relaxed atoms.", "NbSb₂ has few states at its Fermi level, which its faces, strain or doping can therefore move, and it's calculated without spin–orbit coupling."]}, "run_times": ["structure search with the learned potential PET-MAD and D3 (210 atoms): 899 s on 16 vCPUs (AMD EPYC).", "r²SCAN+rVV10 potentials and edges of a bulk crystal in our DFT code (5 atoms): 4 s on 16 vCPUs (AMD EPYC).", "HSE06 band edges of a bulk crystal in our DFT code (5 atoms): 10 s on 16 vCPUs (AMD EPYC).", "r²SCAN+rVV10 relaxation of a slab in our DFT code, 9 runs (60 to 210 atoms): 130 to 4,279 s each on 16 vCPUs (AMD EPYC, Intel Xeon).", "r²SCAN+rVV10 single point of a slab in our DFT code, 3 runs (210 atoms): 324 to 531 s each on 60 vCPUs (Intel Xeon).", "r²SCAN+rVV10 single point of a slab in our DFT code, 4 runs (60 to 150 atoms): 109 to 233 s each on 16 vCPUs (Intel Xeon)."]}